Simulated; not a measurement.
{"material": "P6₃/mmc MoSe₂(0001) on Pnma LaRhO₃(110)", "family": "junctions of semiconductors and insulators", "design": {"substrate": "LaRhO3", "film": "MoSe2", "fit": 1}, "method": "One abrupt interface between two stoichiometric slabs in vacuum, at 0 K, with the film strained to the substrate. Indices are on the axes of each space group's standard setting. Each crystal was relaxed beforehand in r²SCAN+rVV10 in VASP. The learned potential PET-MAD ranked its faces and endings, and with D3 chose the arrangement, and but for magnetic metals and some other magnets set the film's thinning and inner displacements and each slab's far face, which DFT holds as they are. r²SCAN+rVV10 in our DFT code (PAW, 480 eV, dipole correction) relaxed up to 6 Å on each side of the interface, and the same atoms of each slab alone, for up to three pairs of endings. The values are those of the pair with the highest work of separation less the cost of its two cuts, which is the potential's less what the bare slabs gain in DFT. Band edges are those of the unstrained bulk crystals in HSE06, plus any spin–orbit shift from r²SCAN in VASP, lined up by the atoms' potentials in each slab's middle, and followed to the interface along any field there.", "check_against_measurements": {"summary": "The valence offsets were compared with published measurements on 103 pairs, whatever face was measured, and the conduction offsets on 40, many of them derived from measured gaps. They were 0.91 and 0.93 eV off (root mean square). Half of the valence offsets were within 0.38 eV, but 19 missed by over 1 eV, and the worst by 3.9 eV. Sorted afterwards, those with a face that is said to be made neutral by a partly filled plane, or with a warning of a field, did no better than predicting no change, and those with a gap of over 6 eV were about 1.2 eV off. The work and the dipole are unchecked. About a fifth of the library was added after this comparison: most of its magnets, ordered alloys and semimetals, every crystal of over 24 atoms, and those with Pr, Nd or a noble gas.", "properties": {"valence offset": {"bar": "missed, with a mean error in a change of 0.92 eV, against a bar of 0.35 and 1.76 for predicting no change", "least_change_taken_as_resolved": "0.95 eV"}, "conduction offset": {"bar": "missed, with a mean error in a change of 0.70 eV, against a bar of 0.35 and 1.42 for predicting no change", "least_change_taken_as_resolved": "0.95 eV"}}}, "warnings": ["Nothing tests how far the two crystals would react in time, or whether this interface could be grown. Other faces, endings or oxygen contents can give very different values."], "caution": "Some of these results are doubtful; see the notes after them.", "substrate": {"formula": "LaRhO3", "space_group": "Pnma", "lattice_lengths_A": [5.721, 7.881, 5.514], "face": "(110)", "cells_in_the_ending": 1, "outer_planes_before_relaxing": "Rh, LaO at 0.8 Å, O₄ at 1.2 Å, LaO at 1.5 Å (the cut goes through a plane of Rh₂, and leaves it partly filled, with Rh)", "on_the_relaxed_bare_face": "each element's outermost atom lies at a depth of 0.0 Å for Rh, 0.2 Å for O and 0.3 Å for La", "hse06_gap_eV": 2.15, "r2scan_rvv10_gap_without_spin_orbit_coupling_eV": 0.87, "spin_orbit_coupling_included": true, "bare_ionisation_energy_eV": 4.74, "bare_electron_affinity_eV": 2.59}, "film": {"formula": "MoSe2", "space_group": "P6_3/mmc", "lattice_lengths_A": [3.31, 3.31, 13.126], "face": "(0001)", "cells_in_the_ending": 1, "outer_planes_before_relaxing": "Se, Mo at 1.7 Å", "on_the_relaxed_bare_face": "each element's outermost atom lies at a depth of 0.0 Å for Se and 1.7 Å for Mo", "note": "The lattice lengths are the unstrained crystal's, and the bare levels the strained film's.", "hse06_gap_eV": 1.4, "r2scan_rvv10_gap_without_spin_orbit_coupling_eV": 1.0, "spin_orbit_coupling_included": true, "bare_ionisation_energy_eV": 5.26, "bare_electron_affinity_eV": 3.86}, "fit": "6 cells of MoSe₂(0001) on 1 of LaRhO₃(110), with [1-100] along [001], in 53.7 Å² and 172 atoms; the film is strained by −1.9% and −3.8% in the plane and +1.8% along its normal", "values": {"valence_offset_eV": -0.02, "conduction_offset_eV": -0.77, "work_of_separation_J_per_m2": 0.76, "shortest_distance_across_A": 2.5, "interface_dipole_eV": 0.51, "alignment": "between types I and II, as the two valence edges are nearly level"}, "standard_errors": {}, "definitions": {"valence_offset_eV": "The film's valence edge less the substrate's.", "conduction_offset_eV": "The film's conduction edge less the substrate's.", "work_of_separation_J_per_m2": "The energy to part the interface into two relaxed slabs, with the film still strained.", "shortest_distance_across_A": "The shortest distance between an atom of the substrate and one of the film.", "interface_dipole_eV": "How far joining raises the film's levels against the substrate's, from where a common vacuum level puts them."}, "search": ["the learned potential PET-MAD, with D3's dispersion, relaxed 32 placings, and has a work of separation of 0.95 J/m² for this one", "LaRhO₃ ends, before relaxing and in one cell of its face, in Rh, LaO at 0.8 Å, O₄ at 1.2 Å, LaO at 1.5 Å (the cut goes through a plane of Rh₂, and leaves it partly filled, with Rh)", "MoSe₂ ends, before relaxing and in one cell of its face, in Se, Mo at 1.7 Å"], "other_endings": [], "bonding": "shortest distance across 2.50 Å (Se–Rh, the film's atom first); contacts within 1.17 times their covalent radii and 0.7 Å of both atoms' shortest: Se–Rh 5.6 per nm² at 2.50–2.60 Å, Se–La 7.4 per nm² at 3.22–3.59 Å", "structure": {"cell_A": [[5.514, 0.0, 0.0], [0.0, 9.739, 0.0], [0.0, 0.0, 61.44]], "symbols": "Rh O La O O O O La O Rh Rh O La O O O O La O Rh Rh O La O O O O La O Rh Rh O La O O O O La O Rh Rh O La O O O O La O Rh Rh O La O O O O La O Rh Rh O La O O O O La O Rh Rh O La O O O O La O Rh Rh O La O O O O La O Rh Rh O La O O O O La O Rh Se Mo Se Se Mo Se Se Mo Se Se Mo Se Se Mo Se Se Mo Se Se Mo Se Se Mo Se Se Mo Se Se Mo Se Se Mo Se Se Mo Se Se Mo Se Se Mo Se Se Mo Se Se Mo Se Se Mo Se Se Mo Se Se Mo Se Se Mo Se Se Mo Se Se Mo Se Se Mo Se Se Mo Se", "substrate_atoms": 100, "positions_from_the_learned_potential_A": [[0.21, 6.91, 6.98], [1.54, 5.68, 6.98], [5.51, 3.32, 7.37], [0.37, 8.79, 7.15], [1.34, 1.52, 7.57], [4.05, 1.09, 7.59], [3.32, 3.77, 7.63], [2.81, 8.91, 7.77], [4.05, 6.74, 7.87], [2.7, 5.4, 8.58], [0.07, 0.42, 8.6], [1.06, 4.32, 9.26], [2.74, 2.34, 9.46], [2.1, 7.17, 9.56], [1.75, 0.13, 9.79], [4.41, 8.94, 9.82], [5.1, 2.09, 9.77], [5.36, 6.79, 10.05], [3.85, 4.76, 10.22], [0.02, 3.71, 10.93], [2.74, 8.56, 10.93], [1.68, 2.71, 11.62], [0.08, 0.63, 11.8], [0.54, 5.37, 11.98], [1.08, 8.22, 12.08], [3.83, 7.25, 12.08], [3.29, 0.35, 12.19], [2.84, 5.09, 12.36], [4.44, 3.01, 12.54], [2.76, 2.02, 13.24], [0.0, 6.89, 13.24], [1.08, 1.03, 13.94], [2.67, 8.69, 14.12], [2.22, 3.69, 14.29], [1.68, 6.54, 14.4], [4.44, 5.57, 14.4], [4.98, 8.41, 14.5], [5.43, 3.41, 14.68], [3.83, 1.33, 14.86], [0.0, 0.34, 15.55], [2.76, 5.21, 15.55], [1.68, 9.09, 16.25], [0.08, 7.01, 16.43], [0.54, 2.01, 16.61], [1.08, 4.86, 16.71], [3.83, 3.89, 16.71], [3.29, 6.73, 16.82], [2.84, 1.73, 16.99], [4.44, 9.39, 17.17], [2.76, 8.4, 17.87], [0.0, 3.53, 17.87], [1.08, 7.41, 18.57], [2.67, 5.33, 18.75], [2.22, 0.33, 18.92], [1.68, 3.17, 19.03], [4.44, 2.21, 19.03], [4.98, 5.05, 19.13], [5.43, 0.05, 19.31], [3.83, 7.71, 19.49], [0.0, 6.72, 20.18], [2.76, 1.85, 20.18], [1.68, 5.73, 20.88], [0.08, 3.65, 21.06], [0.54, 8.39, 21.24], [1.08, 1.49, 21.34], [3.83, 0.53, 21.34], [3.29, 3.37, 21.45], [2.84, 8.11, 21.62], [4.44, 6.03, 21.8], [2.76, 5.04, 22.5], [0.0, 0.17, 22.5], [1.08, 4.05, 23.2], [2.67, 1.97, 23.37], [2.22, 6.71, 23.55], [1.68, 9.55, 23.66], [4.44, 8.59, 23.66], [4.97, 1.63, 23.8], [5.43, 6.44, 23.97], [3.82, 4.35, 24.08], [5.51, 3.36, 24.77], [2.75, 8.24, 24.82], [1.6, 2.38, 25.43], [0.04, 0.22, 25.87], [0.52, 5.01, 25.82], [1.1, 7.85, 25.96], [3.9, 6.94, 25.95], [3.21, 0.05, 26.05], [2.83, 4.84, 26.22], [4.43, 2.72, 26.33], [2.71, 1.79, 27.06], [0.01, 6.55, 27.2], [1.19, 0.85, 27.86], [2.75, 8.54, 28.08], [2.14, 3.46, 28.12], [1.83, 6.28, 28.14], [4.44, 5.12, 28.19], [5.03, 8.14, 28.17], [5.39, 2.87, 28.41], [3.88, 1.08, 28.45], [2.77, 4.96, 29.42], [4.53, 8.14, 54.46], [5.44, 6.51, 52.77], [4.53, 8.14, 51.09], [5.46, 6.51, 47.8], [4.55, 8.13, 46.11], [5.46, 6.51, 44.42], [4.54, 8.13, 41.11], [5.45, 6.51, 39.42], [4.54, 8.13, 37.73], [0.87, 8.09, 34.54], [5.48, 9.72, 32.86], [0.88, 8.14, 31.14], [4.53, 1.65, 54.46], [5.44, 0.02, 52.77], [4.53, 1.64, 51.09], [5.46, 0.02, 47.8], [4.55, 1.64, 46.11], [5.46, 0.02, 44.42], [4.54, 1.64, 41.11], [5.45, 0.02, 39.42], [4.54, 1.64, 37.73], [0.88, 1.64, 34.53], [5.51, 3.27, 32.83], [0.9, 1.59, 31.18], [1.77, 0.02, 54.46], [2.68, 8.14, 52.77], [1.77, 0.02, 51.09], [2.71, 8.13, 47.8], [1.79, 0.02, 46.11], [2.7, 8.14, 44.42], [1.78, 0.02, 41.11], [2.69, 8.13, 39.42], [1.78, 0.02, 37.73], [3.62, 0.0, 34.53], [2.73, 1.64, 32.85], [3.63, 9.74, 31.19], [4.53, 4.89, 54.46], [5.44, 3.27, 52.77], [4.53, 4.89, 51.09], [5.46, 3.26, 47.8], [4.55, 4.89, 46.11], [5.46, 3.27, 44.42], [4.54, 4.89, 41.11], [5.45, 3.26, 39.42], [4.54, 4.88, 37.73], [0.9, 4.88, 34.51], [5.51, 6.49, 32.81], [0.89, 4.88, 31.09], [1.77, 3.27, 54.46], [2.68, 1.64, 52.77], [1.77, 3.27, 51.09], [2.71, 1.64, 47.8], [1.79, 3.26, 46.11], [2.7, 1.64, 44.42], [1.78, 3.26, 41.11], [2.69, 1.64, 39.42], [1.78, 3.26, 37.73], [3.66, 3.27, 34.51], [2.73, 4.89, 32.84], [3.65, 3.25, 31.12], [1.77, 6.51, 54.46], [2.68, 4.89, 52.77], [1.77, 6.51, 51.09], [2.71, 4.89, 47.8], [1.79, 6.51, 46.11], [2.7, 4.89, 44.42], [1.78, 6.51, 41.11], [2.69, 4.88, 39.42], [1.78, 6.51, 37.73], [3.66, 6.49, 34.5], [2.71, 8.11, 32.86], [3.65, 6.54, 31.12]], "relaxed_positions_A": [[0.21, 6.91, 6.98], [1.54, 5.68, 6.98], [5.51, 3.32, 7.37], [0.37, 8.79, 7.15], [1.34, 1.52, 7.57], [4.05, 1.09, 7.59], [3.32, 3.77, 7.63], [2.81, 8.91, 7.77], [4.05, 6.74, 7.87], [2.7, 5.4, 8.58], [0.07, 0.42, 8.6], [1.06, 4.32, 9.26], [2.74, 2.34, 9.46], [2.1, 7.17, 9.56], [1.75, 0.13, 9.79], [4.41, 8.94, 9.82], [5.1, 2.09, 9.77], [5.36, 6.79, 10.05], [3.85, 4.76, 10.22], [0.02, 3.71, 10.93], [2.74, 8.56, 10.93], [1.68, 2.71, 11.62], [0.08, 0.63, 11.8], [0.54, 5.37, 11.98], [1.08, 8.22, 12.08], [3.83, 7.25, 12.08], [3.29, 0.35, 12.19], [2.84, 5.09, 12.36], [4.44, 3.01, 12.54], [2.76, 2.02, 13.24], [0.0, 6.89, 13.24], [1.08, 1.03, 13.94], [2.67, 8.69, 14.12], [2.22, 3.69, 14.29], [1.68, 6.54, 14.4], [4.44, 5.57, 14.4], [4.98, 8.41, 14.5], [5.43, 3.41, 14.68], [3.83, 1.33, 14.86], [0.0, 0.34, 15.55], [2.76, 5.21, 15.55], [1.68, 9.09, 16.25], [0.08, 7.01, 16.43], [0.54, 2.01, 16.61], [1.08, 4.86, 16.71], [3.83, 3.89, 16.71], [3.29, 6.73, 16.82], [2.84, 1.73, 16.99], [4.44, 9.39, 17.17], [2.76, 8.4, 17.87], [0.0, 3.53, 17.87], [1.08, 7.41, 18.57], [2.67, 5.33, 18.75], [2.22, 0.33, 18.92], [1.68, 3.17, 19.03], [4.44, 2.21, 19.03], [4.98, 5.05, 19.13], [5.43, 0.05, 19.31], [3.83, 7.71, 19.49], [0.0, 6.72, 20.18], [2.76, 1.85, 20.18], [1.68, 5.73, 20.88], [0.08, 3.65, 21.06], [0.54, 8.39, 21.24], [1.08, 1.49, 21.34], [3.83, 0.53, 21.34], [3.29, 3.37, 21.45], [2.84, 8.11, 21.62], [4.44, 6.03, 21.8], [2.76, 5.04, 22.5], [0.0, 0.17, 22.5], [1.08, 4.05, 23.2], [2.67, 1.97, 23.37], [2.22, 6.71, 23.55], [1.68, 9.55, 23.66], [4.44, 8.59, 23.66], [4.98, 1.66, 23.79], [5.43, 6.44, 23.95], [3.83, 4.36, 24.09], [5.51, 3.37, 24.77], [2.75, 8.24, 24.83], [1.63, 2.4, 25.45], [0.06, 0.24, 25.76], [0.51, 5.04, 25.82], [1.09, 7.84, 26.02], [3.88, 6.95, 26.0], [3.21, 0.05, 26.06], [2.81, 4.83, 26.19], [4.44, 2.66, 26.34], [2.71, 1.77, 27.08], [-0.01, 6.51, 27.25], [1.14, 0.81, 27.83], [2.72, 8.52, 28.07], [2.13, 3.44, 28.1], [1.8, 6.25, 28.18], [4.45, 5.08, 28.17], [5.01, 8.02, 28.33], [5.38, 2.78, 28.4], [3.81, 1.04, 28.53], [2.78, 4.93, 29.39], [4.52, 8.11, 54.64], [5.43, 6.49, 52.95], [4.52, 8.11, 51.27], [5.45, 6.48, 47.97], [4.54, 8.11, 46.28], [5.45, 6.49, 44.59], [4.53, 8.1, 41.29], [5.44, 6.48, 39.6], [4.53, 8.1, 37.91], [0.9, 8.07, 34.55], [5.51, 9.69, 32.86], [0.91, 8.1, 31.14], [4.52, 1.62, 54.64], [5.43, -0.01, 52.95], [4.52, 1.62, 51.27], [5.45, -0.01, 47.97], [4.54, 1.62, 46.28], [5.45, -0.01, 44.59], [4.53, 1.61, 41.29], [5.44, -0.01, 39.6], [4.53, 1.61, 37.91], [0.91, 1.6, 34.54], [5.52, 3.22, 32.84], [0.93, 1.56, 31.18], [1.77, -0.0, 54.64], [2.68, 8.11, 52.95], [1.77, -0.01, 51.27], [2.7, 8.11, 47.97], [1.78, -0.01, 46.28], [2.7, 8.11, 44.59], [1.77, -0.01, 41.29], [2.68, 8.1, 39.6], [1.77, -0.01, 37.91], [3.66, -0.03, 34.55], [2.76, 1.59, 32.85], [3.67, 9.7, 31.18], [4.52, 4.87, 54.64], [5.43, 3.24, 52.95], [4.52, 4.86, 51.27], [5.45, 3.24, 47.97], [4.54, 4.86, 46.28], [5.45, 3.24, 44.59], [4.53, 4.86, 41.29], [5.44, 3.23, 39.6], [4.53, 4.86, 37.91], [0.91, 4.85, 34.53], [5.52, 6.47, 32.82], [0.92, 4.85, 31.12], [1.77, 3.24, 54.64], [2.68, 1.62, 52.95], [1.77, 3.24, 51.27], [2.7, 1.62, 47.97], [1.78, 3.24, 46.28], [2.7, 1.62, 44.59], [1.77, 3.24, 41.29], [2.68, 1.61, 39.6], [1.77, 3.23, 37.91], [3.68, 3.22, 34.54], [2.76, 4.85, 32.86], [3.66, 3.22, 31.14], [1.77, 6.49, 54.64], [2.68, 4.86, 52.95], [1.77, 6.49, 51.27], [2.7, 4.86, 47.97], [1.78, 6.48, 46.28], [2.7, 4.86, 44.59], [1.77, 6.48, 41.29], [2.68, 4.86, 39.6], [1.77, 6.48, 37.91], [3.68, 6.47, 34.54], [2.74, 8.09, 32.86], [3.66, 6.5, 31.12]], "largest_force_eV_per_A": 0.018}, "notes_on_the_results": {"warnings": ["LaRhO₃'s bare levels, and so the dipole, are those of its partly filled plane, and may be far from a real surface's. So may the line-up, where the crystals hardly bond.", "The joined cell has rearranged, moving an atom of Se in MoSe₂ by 1.9 Å, and another search could end elsewhere.", "Alone, the slab of MoSe₂ has rearranged, moving an atom of Se by 1.8 Å, much as in the joined cell. Its bare levels are that slab's, and the work is measured against it."]}, "run_times": ["structure search with the learned potential PET-MAD and D3 (172 atoms): 342 s on 16 vCPUs (AMD EPYC).", "r²SCAN+rVV10 potentials and edges of a bulk crystal in our DFT code, 2 runs (6 to 20 atoms): 5 to 6 s each on 16 vCPUs (AMD EPYC).", "HSE06 band edges of a bulk crystal in our DFT code (20 atoms): 7 s on 60 vCPUs (AMD EPYC).", "HSE06 band edges of a bulk crystal in our DFT code (6 atoms): 9 s on 16 vCPUs (AMD EPYC).", "r²SCAN+rVV10 relaxation of a slab in our DFT code, 3 runs (72 to 172 atoms): 87 to 1,857 s each on 16 vCPUs (AMD EPYC).", "r²SCAN+rVV10 single point of a slab in our DFT code, 3 runs (72 to 172 atoms): 81 to 480 s each on 16 vCPUs (AMD EPYC, Intel Xeon)."]}